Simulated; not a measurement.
{"material": "Fm-3m Th(110) on Aem2 Bi₂TeO₅(100)", "family": "metals on semiconductors and insulators", "design": {"substrate": "Bi2TeO5", "film": "Th", "fit": 1}, "method": "Our DFT code. r²SCAN+rVV10 with PAW at 480 eV and a dipole correction, on two stoichiometric slabs that meet at one interface, in vacuum. A metal's slab is about 12 Å thick, and another's about 18 to 22 Å, or less in the densest crystals. The learned potential PET-MAD, with D3, thins the strained film, relaxes each slab's far face, and searches the placings of a few stored endings. It moves a magnetic metal, and some other magnets, only as a whole, and those thin as a usual metal does. For up to three pairs of endings, DFT then relaxes up to 6 Å on each side of the interface, with the rest of the film rigid, and the same atoms of each slab alone. The values are those of the pair with the highest work of separation less the cost of its two cuts, which is the potential's less what the bare slabs gain in DFT. Band edges are the unstrained bulk crystals' in HSE06, plus spin–orbit shifts from r²SCAN in VASP where an element is as heavy as Cu (in a magnet, only with Se, Br, Te or I). They are lined up by the atoms' potentials in each slab's middle, and followed to the interface along any field there. Where a metal's carriers enter r²SCAN's own bands, they are read just behind the relaxed atoms. The crystals were relaxed once beforehand in VASP's r²SCAN+rVV10, and PET-MAD ranked their faces.", "check_against_measurements": {"summary": "The barriers were compared with published measurements on 249 pairs, whatever face was measured and with a pair's two barriers related by its measured gap, and were 0.45 eV off for electrons and 0.53 for holes (root mean square), with the largest misses on wide gaps. Their differences between two substrates under one metal beat predicting none, though for electrons only narrowly without the gaps of over 5 eV, but those between two metals on one substrate didn't: they were 0.44 eV off against 0.38, though 70% of those measured at 0.2 eV or more had the right sign. The works were compared with those of 62 pairs, mostly from liquid drops on ceramics or glass and then raised by 28% (the median by which the solid metals' calculated surface energies exceed their liquids' measured surface tensions), and were 0.76 J/m² too high on average, most of all on nitrides, SiC and diamond, and their differences were worse than predicting none (1.04 against 0.54 J/m²). The dipole is unchecked. Where two metals' barriers were calculated to differ by 0.65 eV or more, the measured difference was typically a third of that, so a ranking of metals is the calculation's, and may not hold in real contacts. The 25 electron barriers that were calculated at 0.6 eV or less, with 1.5 eV or more for holes, were 0.5 eV too low on average. About a fifth of the library was added after this comparison: most of its magnets, ordered alloys and semimetals, every crystal of over 24 atoms, and those with Pr, Nd or a noble gas. Eleven electron barriers with those metals, seven of them Cr's, were then 0.77 eV off, or 0.43 without Cr on BN, which was 2.2 eV too low. Three more were stopped unfinished.", "properties": {"electron barrier": {"bar": "missed, with an error in a change of substrate of 0.63 eV, against a bar of 0.40 and 1.31 for predicting no change", "least_change_taken_as_resolved": "0.65 eV"}, "hole barrier": {"bar": "missed, with an error in a change of substrate of 0.80 eV, against a bar of 0.40 and 1.71 for predicting no change", "least_change_taken_as_resolved": "0.8 eV"}}, "failed": {"a barrier's change between two metals on one substrate": "an error of 0.44 eV, against a bar of 0.40 and 0.38 for predicting no change", "work of separation": "an error in a change of 1.04 J/m², against a bar of 0.45 and 0.54 for predicting no change"}}, "known_limit": "Against measurements of liquid metals on crystals with a gap, this method's works of separation did worse than predicting no change. They are those of ideal, clean faces, and can be many times the measured ones, above all on diamond, SiC and nitrides. Our DFT code often warns that a k-mesh, which is shifted off Γ, lacks the crystal's symmetry. For 107 bulk crystals with that warning, the HSE06 gaps were within 0.1 eV of VASP's. Its effect on the slabs is untested.", "no_result": "In the learned potential PET-MAD the two crystals' atoms mix at once, so the search found no abrupt interface.", "run_times": ["r²SCAN+rVV10 potentials and edges of a bulk crystal in our DFT code (32 atoms): 11 s on 16 vCPUs (AMD EPYC).", "HSE06 band edges of a bulk crystal in our DFT code (32 atoms): 25 s on 60 vCPUs (AMD EPYC)."]}